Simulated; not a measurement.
{"formula": "Cm2S3", "space_group": "Pnma", "property": "altermagnetism and spin splitting", "method": {"name": "r²SCAN", "program": "dft", "known_error": "Its classing of a given order agreed with a second analysis for all 137 antiferromagnets in our tests, so it is as sure as the calculated order and structure."}, "notes": ["The values leave out spin–orbit coupling.", "The remaining notes are on the crystal's structure and ground state.", "Nearly all the compounds of Cm from which the hull is built are copies of like elements' compounds, so a missing competing phase is likelier than usual.", "With spin–orbit coupling a gap in r²SCAN is usually too narrow, so it needn't be nearer the real one than the gap without.", "r²SCAN can choose the wrong magnetic order, or give one to a crystal that really has none."], "values": {"is_altermagnet": false, "largest_spin_moment_within_a_sphere_μB": 6.75, "best_other_order_less_best_altermagnet_meV_per_magnetic_atom": -3.8}, "structure": {"cell": {"a": 10.853, "b": 3.968, "c": 10.662}, "sites": [["Cm", "4c", 0.0094, 0.25, 0.186], ["Cm", "4c", 0.1912, 0.25, 0.5055], ["S", "4c", 0.1196, 0.25, 0.9442], ["S", "4c", 0.2726, 0.25, 0.197], ["S", "4c", 0.4536, 0.25, 0.873]], "relaxed_in": "r²SCAN", "starting_structure": "a guess, made by putting other elements into another crystal's structure, with its cell estimated from like compounds, by learned potentials and a fit to DFT's volumes"}, "ground_state": {"method": "r²SCAN", "program": "dft", "energy_above_hull_meV_per_atom": 0, "magnetic_order": "antiferromagnetic"}, "notes_on_the_results": {"notes": ["In the calculated order, spins are parallel out to 3.97 Å, and opposed in all of the Cm1–Cm2 pairs at 4.01 Å and in none at 4.27 Å. An element's sites are numbered as they come in the structure. The real crystal's pattern can be another.", "It isn't an altermagnet, since an inversion takes one spin's atoms to the other's, which makes the two spins' bands the same at every k-point. Of the orders that were searched, the best altermagnet lies 3.8 meV per Cm higher. That compares the best order of each sort on the structure and k-points of the search's rougher runs, and so leaves out what each gains by relaxing.", "The remaining notes are on the crystal's structure and ground state.", "At its size, the gap in r²SCAN is typically 20 to 40% too narrow, by our tests, and can be under half the real one."]}}